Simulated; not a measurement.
{"material": "P4₂/nmc HfO₂(101) on R3m Sb₂TeSe₂(0001)", "family": "junctions of semiconductors and insulators", "design": {"substrate": "Sb2TeSe2", "film": "HfO2 P4_2/nmc", "fit": 1}, "method": "One abrupt interface between two stoichiometric slabs in vacuum, at 0 K, with the film strained to the substrate. Indices are on the axes of each space group's standard setting. Each crystal was relaxed beforehand in r²SCAN+rVV10 in VASP. The learned potential PET-MAD ranked its faces and endings, and with D3 chose the arrangement, and but for magnetic metals and some other magnets set the film's thinning and inner displacements and each slab's far face, which DFT holds as they are. r²SCAN+rVV10 in our DFT code (PAW, 480 eV, dipole correction) relaxed up to 6 Å on each side of the interface, and the same atoms of each slab alone, for up to three pairs of endings. The values are those of the pair with the highest work of separation less the cost of its two cuts, which is the potential's less what the bare slabs gain in DFT. Band edges are those of the unstrained bulk crystals in HSE06, plus any spin–orbit shift, lined up by the atoms' potentials in each slab's middle, and followed to the interface along any field there. The spin–orbit shifts of Sb₂TeSe₂ are HSE06's own, on that build. They're how far the whole zone's edges move, against the mean potential, when the coupling is turned on. The spin–orbit shifts of HfO₂ are from r²SCAN in VASP. A bare slab's levels follow its field only until a band edge reaches the Fermi level, but the dipole follows it all the way, as the joined cell's levels do.", "check_against_measurements": {"summary": "The valence offsets were compared with published measurements on 103 pairs, whatever face was measured, and the conduction offsets on 40, many of them derived from measured gaps. They were 0.91 and 0.93 eV off (root mean square). Half of the valence offsets were within 0.38 eV, but 19 missed by over 1 eV, and the worst by 3.9 eV. Sorted afterwards, those with a face that is said to be made neutral by a partly filled plane, or with a warning of a field, did no better than predicting no change, and those with a gap of over 6 eV were about 1.2 eV off. The work and the dipole are unchecked. About a fifth of the library was added after this comparison: most of its magnets, ordered alloys and semimetals, every crystal of over 24 atoms, and those with Pr, Nd or a noble gas.", "properties": {"valence offset": {"bar": "missed, with a mean error in a change of 0.92 eV, against a bar of 0.35 and 1.76 for predicting no change", "least_change_taken_as_resolved": "0.95 eV"}, "conduction offset": {"bar": "missed, with a mean error in a change of 0.70 eV, against a bar of 0.35 and 1.42 for predicting no change", "least_change_taken_as_resolved": "0.95 eV"}}}, "known_limit": "Our DFT code often warns that a k-mesh, which is shifted off Γ, lacks the crystal's symmetry. For 107 bulk crystals with that warning, the HSE06 gaps were within 0.1 eV of VASP's. Its effect on the slabs is untested.", "warnings": ["Nothing tests how far the two crystals would react in time, or whether this interface could be grown. Other faces, endings or oxygen contents can give very different values."], "caution": "Some of these results are doubtful; see the notes after them.", "substrate": {"formula": "Sb2TeSe2", "space_group": "R3m", "lattice_lengths_A": [4.113, 4.113, 29.757], "face": "(0001)", "cells_in_the_ending": 1, "outer_planes_before_relaxing": "Te, Sb at 1.8 Å", "on_the_relaxed_bare_face": "each element's outermost atom lies at a depth of 0.0 Å for Te, 1.8 Å for Sb and 3.6 Å for Se", "hse06_gap_eV": 0.33, "r2scan_rvv10_gap_without_spin_orbit_coupling_eV": 0.57, "spin_orbit_coupling_included": true, "bare_ionisation_energy_eV": null, "bare_electron_affinity_eV": null}, "film": {"formula": "HfO2", "space_group": "P4_2/nmc", "lattice_lengths_A": [3.564, 3.564, 5.152], "face": "(101)", "cells_in_the_ending": 1, "outer_planes_before_relaxing": "O₂, Hf₂ at 0.9 Å, O₂ at 1.6 Å, O₂ at 3.1 Å", "on_the_relaxed_bare_face": "each element's outermost atom lies at a depth of 0.0 Å for O and 0.9 Å for Hf", "note": "The lattice lengths are the unstrained crystal's, and the bare levels the strained film's.", "hse06_gap_eV": 6.3, "r2scan_rvv10_gap_without_spin_orbit_coupling_eV": 5.16, "spin_orbit_coupling_included": true, "bare_ionisation_energy_eV": 8.38, "bare_electron_affinity_eV": 2.08}, "fit": "2 cells of HfO₂(101) on 3 of Sb₂TeSe₂(0001), with [1-1-1] along [10-10], in 44.0 Å² and 129 atoms; the film is strained by −0.1% and −1.5% in the plane and +1.6% along its normal", "values": {"valence_offset_eV": -3.23, "conduction_offset_eV": 2.74, "work_of_separation_J_per_m2": 0.32, "shortest_distance_across_A": 3.25, "interface_dipole_eV": 0.2, "alignment": "straddling (type I), with the lower conduction edge in Sb₂TeSe₂ and the higher valence edge in Sb₂TeSe₂"}, "standard_errors": {"valence_offset_eV": 0.12, "conduction_offset_eV": 0.12, "interface_dipole_eV": 0.12}, "definitions": {"valence_offset_eV": "The film's valence edge less the substrate's.", "conduction_offset_eV": "The film's conduction edge less the substrate's.", "work_of_separation_J_per_m2": "The energy to part the interface into two relaxed slabs, with the film still strained.", "shortest_distance_across_A": "The shortest distance between an atom of the substrate and one of the film.", "interface_dipole_eV": "How far joining raises the film's levels against the substrate's, from where a common vacuum level puts them.", "standard_errors": "Rough allowances for tied endings, a field in a slab, charge in r²SCAN's bands or a semimetal's gap on the k-mesh. They aren't statistical, and leave out the method's own error."}, "search": ["the learned potential PET-MAD, with D3's dispersion, relaxed 32 placings, and has a work of separation of 0.33 J/m² for this one", "Sb₂TeSe₂ ends, before relaxing and in one cell of its face, in Te, Sb at 1.8 Å", "HfO₂ ends, before relaxing and in one cell of its face, in O₂, Hf₂ at 0.9 Å, O₂ at 1.6 Å, O₂ at 3.1 Å"], "other_endings": [], "bonding": "shortest distance across 3.25 Å (O–Te, the film's atom first); contacts within 1.17 times their covalent radii and 0.7 Å of both atoms' shortest: none", "structure": {"cell_A": [[0.0, 7.125, 0.0], [-6.17, -3.562, 0.0], [0.0, 0.0, 64.0]], "symbols": "Se Sb Se Sb Te Se Sb Se Sb Te Se Sb Se Sb Te Se Sb Se Sb Te Se Sb Se Sb Te Se Sb Se Sb Te Se Sb Se Sb Te Se Sb Se Sb Te Se Sb Se Sb Te O O Hf Hf O O O O Hf Hf O O O O Hf Hf O O O O Hf Hf O O O O Hf Hf O O O O Hf Hf O O O O Hf Hf O O O O Hf Hf O O O O Hf Hf O O O O Hf Hf O O O O Hf Hf O O O O Hf Hf O O O O Hf Hf O O O O Hf Hf O O", "substrate_atoms": 45, "positions_from_the_learned_potential_A": [[-4.11, 2.37, 7.39], [-2.05, 3.56, 8.88], [-2.05, 1.19, 10.71], [-4.11, 2.37, 12.56], [-4.11, 0.0, 14.33], [-2.06, 1.19, 17.32], [-4.11, 2.37, 18.83], [-4.11, 0.0, 20.63], [-2.06, 1.19, 22.48], [-4.11, 2.37, 24.25], [-4.11, 0.0, 27.24], [-2.06, 1.19, 28.74], [-4.1, 2.35, 30.56], [-6.16, 3.56, 32.41], [-2.03, 1.18, 34.14], [-6.17, -1.19, 7.39], [-4.11, -0.0, 8.88], [-4.11, 4.75, 10.71], [-6.17, -1.19, 12.56], [-6.17, 3.56, 14.33], [-4.11, 4.75, 17.32], [-0.0, 2.37, 18.83], [-6.17, 3.56, 20.63], [-4.11, 4.75, 22.48], [-6.17, -1.19, 24.25], [-6.17, 3.56, 27.24], [-4.11, 4.75, 28.74], [-6.17, -1.17, 30.54], [-2.07, 3.56, 32.42], [-4.14, 4.71, 34.17], [-2.05, 5.94, 7.39], [-6.17, 3.56, 8.88], [-6.16, 1.19, 10.71], [-2.06, 5.94, 12.56], [-2.06, 3.56, 14.33], [-6.17, 1.19, 17.32], [-2.06, 5.94, 18.83], [-2.06, 3.56, 20.63], [-6.17, 1.19, 22.48], [-2.06, 5.94, 24.25], [-2.06, 3.56, 27.24], [-0.0, 4.75, 28.74], [-2.08, -1.18, 30.54], [-4.11, -0.01, 32.43], [-0.02, 4.79, 34.16], [-1.63, -0.36, 56.61], [-1.75, 3.45, 56.42], [-0.64, 1.55, 55.69], [-3.76, 3.37, 55.75], [-2.62, 1.4, 55.07], [-2.81, 5.27, 54.85], [-3.68, 3.22, 53.68], [-0.77, 1.76, 53.43], [-2.74, 5.17, 52.8], [-2.74, 1.61, 52.8], [-1.62, -0.33, 52.19], [-1.82, 3.57, 51.91], [-2.67, 1.48, 50.71], [-2.88, 5.41, 50.42], [-1.76, 3.47, 49.85], [-1.74, -0.12, 49.79], [-3.71, 3.28, 49.23], [-0.83, 1.87, 48.93], [-1.67, -0.25, 47.74], [-1.88, 3.68, 47.44], [-0.76, 1.74, 46.87], [-3.83, 3.49, 46.81], [-2.71, 1.55, 46.25], [-6.01, -3.42, 45.95], [-3.75, 3.36, 44.76], [-0.88, 1.95, 44.46], [-2.85, 5.35, 43.89], [-2.83, 1.76, 43.83], [-1.71, -0.18, 43.27], [-1.92, 3.76, 42.97], [-2.73, 1.68, 41.76], [-6.06, -3.34, 41.48], [-1.88, 3.62, 40.9], [-1.87, 0.03, 40.9], [-3.85, 3.43, 40.22], [-0.84, 2.08, 39.97], [-1.76, 0.0, 38.86], [-2.02, 3.87, 38.55], [-0.83, 1.89, 37.93], [-4.02, 3.56, 38.02], [-2.86, 1.81, 37.28], [-6.02, -3.3, 37.09], [-4.71, -2.14, 56.61], [-4.83, 1.67, 56.42], [-3.72, -0.23, 55.69], [-0.68, 5.15, 55.75], [-5.7, -0.38, 55.07], [-5.89, 3.49, 54.85], [-0.59, 5.0, 53.68], [-3.85, -0.02, 53.43], [-5.83, 3.39, 52.8], [-5.83, -0.18, 52.8], [-4.71, -2.11, 52.19], [-4.9, 1.79, 51.91], [-5.75, -0.31, 50.71], [-5.96, 3.63, 50.42], [-4.85, 1.69, 49.85], [-4.83, -1.9, 49.79], [-0.63, 5.07, 49.23], [-3.92, 0.09, 48.93], [-4.75, -2.03, 47.74], [-4.97, 1.9, 47.44], [-3.85, -0.04, 46.87], [-0.74, 5.27, 46.81], [-5.8, -0.23, 46.25], [-2.92, -1.64, 45.95], [-0.67, 5.14, 44.76], [-3.97, 0.17, 44.46], [-5.93, 3.57, 43.89], [-5.92, -0.02, 43.83], [-4.8, -1.96, 43.27], [-5.01, 1.98, 42.97], [-5.85, -0.11, 41.77], [-2.97, -1.6, 41.48], [-4.98, 1.82, 40.91], [-4.94, -1.72, 40.86], [-0.76, 5.25, 40.25], [-3.98, 0.24, 40.03], [-4.76, -1.8, 38.79], [-5.09, 1.97, 38.59], [-3.92, 0.07, 37.95], [-0.95, 5.49, 37.95], [-5.92, -0.05, 37.23], [-2.8, -1.32, 36.96]], "relaxed_positions_A": [[-4.11, 2.37, 7.39], [-2.05, 3.56, 8.88], [-2.05, 1.19, 10.71], [-4.11, 2.37, 12.56], [-4.11, 0.0, 14.33], [-2.06, 1.19, 17.32], [-4.11, 2.37, 18.83], [-4.11, 0.0, 20.63], [-2.06, 1.19, 22.48], [-4.11, 2.37, 24.25], [-4.11, 0.0, 27.24], [-2.06, 1.19, 28.74], [-4.09, 2.35, 30.59], [-6.16, 3.56, 32.44], [-2.03, 1.18, 34.17], [-6.17, -1.19, 7.39], [-4.11, -0.0, 8.88], [-4.11, 4.75, 10.71], [-6.17, -1.19, 12.56], [-6.17, 3.56, 14.33], [-4.11, 4.75, 17.32], [0.0, 2.37, 18.83], [-6.17, 3.56, 20.63], [-4.11, 4.75, 22.48], [-6.17, -1.19, 24.25], [-6.17, 3.56, 27.24], [-4.11, 4.75, 28.74], [-6.16, -1.17, 30.57], [-2.06, 3.56, 32.42], [-4.12, 4.72, 34.19], [-2.05, 5.94, 7.39], [-6.17, 3.56, 8.88], [-6.16, 1.19, 10.71], [-2.06, 5.94, 12.56], [-2.06, 3.56, 14.33], [-6.17, 1.19, 17.32], [-2.06, 5.94, 18.83], [-2.06, 3.56, 20.63], [-6.17, 1.19, 22.48], [-2.06, 5.94, 24.25], [-2.06, 3.56, 27.24], [0.0, 4.75, 28.74], [-2.09, -1.18, 30.58], [-4.1, -0.0, 32.37], [-0.01, 4.78, 34.19], [-1.62, -0.36, 56.61], [-1.74, 3.45, 56.41], [-0.63, 1.56, 55.68], [-3.76, 3.37, 55.74], [-2.61, 1.4, 55.07], [-2.8, 5.28, 54.84], [-3.67, 3.22, 53.67], [-0.77, 1.76, 53.42], [-2.74, 5.18, 52.79], [-2.74, 1.61, 52.79], [-1.62, -0.33, 52.18], [-1.81, 3.57, 51.9], [-2.66, 1.48, 50.71], [-2.88, 5.41, 50.41], [-1.76, 3.47, 49.84], [-1.74, -0.12, 49.78], [-3.71, 3.29, 49.22], [-0.83, 1.88, 48.92], [-1.66, -0.25, 47.73], [-1.88, 3.68, 47.43], [-0.76, 1.74, 46.86], [-3.83, 3.5, 46.8], [-2.71, 1.56, 46.24], [-6.0, -3.42, 45.94], [-3.75, 3.36, 44.75], [-0.88, 1.96, 44.45], [-2.85, 5.36, 43.89], [-2.83, 1.77, 43.82], [-1.71, -0.17, 43.26], [-1.92, 3.76, 42.96], [-2.75, 1.68, 41.76], [-6.05, -3.34, 41.48], [-1.87, 3.63, 40.88], [-1.85, 0.04, 40.88], [-3.84, 3.46, 40.24], [-0.87, 2.05, 39.98], [-1.76, -0.01, 38.84], [-2.01, 3.86, 38.59], [-0.82, 1.88, 37.93], [-4.0, 3.6, 37.99], [-2.86, 1.81, 37.3], [-6.03, -3.3, 37.08], [-4.71, -2.14, 56.61], [-4.83, 1.67, 56.41], [-3.72, -0.22, 55.68], [-0.68, 5.15, 55.74], [-5.7, -0.38, 55.07], [-5.89, 3.49, 54.84], [-0.59, 5.0, 53.67], [-3.85, -0.02, 53.42], [-5.83, 3.4, 52.79], [-5.82, -0.17, 52.79], [-4.7, -2.11, 52.18], [-4.9, 1.79, 51.9], [-5.75, -0.3, 50.71], [-5.96, 3.63, 50.41], [-4.84, 1.69, 49.84], [-4.82, -1.9, 49.78], [-0.62, 5.07, 49.22], [-3.92, 0.1, 48.92], [-4.75, -2.03, 47.73], [-4.96, 1.9, 47.43], [-3.84, -0.04, 46.86], [-0.74, 5.28, 46.8], [-5.79, -0.22, 46.24], [-2.92, -1.63, 45.94], [-0.67, 5.15, 44.75], [-3.96, 0.17, 44.45], [-5.93, 3.57, 43.89], [-5.91, -0.01, 43.82], [-4.8, -1.95, 43.26], [-5.0, 1.98, 42.96], [-5.85, -0.11, 41.76], [-2.97, -1.57, 41.49], [-4.96, 1.83, 40.89], [-4.93, -1.72, 40.86], [-0.75, 5.26, 40.27], [-3.99, 0.24, 40.02], [-4.8, -1.8, 38.8], [-5.08, 2.02, 38.6], [-3.92, 0.08, 37.94], [-0.93, 5.47, 37.93], [-5.93, -0.02, 37.28], [-2.86, -1.41, 37.02]], "largest_force_eV_per_A": 0.043}, "notes_on_the_results": {"warnings": ["The slab of Sb₂TeSe₂ carries a field, by which its levels are put 0.78 eV lower at the interface than in its middle. The values are less sure for that.", "In the slab of Sb₂TeSe₂, the elements' potentials have shifted from the bulk's by amounts that differ by 0.33 eV, and their mean places its edges.", "Alone, the slab of Sb₂TeSe₂ has states deep in its gap, as a face that isn't fully reconstructed does. Its bare levels, the dipole and the work may therefore be far from a real surface's, and so may the line-up where the crystals hardly bond.", "Spin–orbit coupling may close or invert Sb₂TeSe₂'s gap, so its edges may be out by a few tenths of an eV.", "The comparison with measurements had no search of the whole zone, and took every spin–orbit shift from r²SCAN, so it doesn't test how the edges of Sb₂TeSe₂ are found here."], "why_null": "Values of bare_ionisation_energy_eV and bare_electron_affinity_eV that aren't known to be sound are left out."}, "run_times": ["structure search with the learned potential PET-MAD and D3 (129 atoms): 314 s on 16 vCPUs (AMD EPYC).", "r²SCAN+rVV10 potentials and edges of a bulk crystal in our DFT code, 2 runs (5 to 6 atoms): 4 to 6 s each on 16 vCPUs (AMD EPYC).", "HSE06 band edges of a bulk crystal in our DFT code, 2 runs (5 to 6 atoms): 7 to 21 s each on 16 vCPUs (AMD EPYC, Intel Xeon).", "r²SCAN+rVV10 relaxation of a slab in our DFT code, 3 runs (45 to 129 atoms): 108 to 3,346 s each on 16 vCPUs (Intel Xeon).", "r²SCAN+rVV10 single point of a slab in our DFT code, 3 runs (45 to 129 atoms): 74 to 378 s each on 16 vCPUs (Intel Xeon).", "HSE06 band edges of Sb₂TeSe₂, at listed points and over the zone, in our DFT code (5 atoms): 22 s on 16 vCPUs (Intel Xeon).", "HSE06 band edges of Sb₂TeSe₂ over the zone, without and with spin–orbit coupling, each started from r²SCAN, in our DFT code (5 atoms): 251 s on 16 vCPUs (Intel Xeon).", "HSE06 band edges of HfO₂, at listed points and over the zone, in our DFT code (6 atoms): 7 s on 16 vCPUs (AMD EPYC)."]}